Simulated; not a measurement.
{"formula": "La2PtAu", "space_group": "Pmc2_1", "property": "plasma frequency and Fermi velocity", "method": {"name": "r²SCAN", "program": "The DFT code and BoltzTraP2 26.3.1", "known_error": "In our tests on 28 metals, its plasma frequencies missed the measured ones by 13% in the median and were mostly too high, most of all in the magnets Fe and FeSn, at 1.7 and 2.6 times the measured."}, "notes": ["BoltzTraP2 interpolated the bands from 446 irreducible k-points. The sums over the Fermi surface are at 300 K, without spin–orbit coupling. The plasma frequency is Drude's, unscreened. All electrons are taken to have one mean free path λ, which isn't calculated. Correlations that make electrons heavier are left out."], "values": {"plasma_frequency_eV": 3.13, "rms_fermi_velocity_1e5_m_per_s": 3.49, "resistivity_times_mean_free_path_1e-16_ohm_m2": 19.5, "lowest_plasma_frequency_eV": 2.78, "highest_plasma_frequency_eV": 3.36, "resistivity_times_mean_free_path_along_best_axis_1e-16_ohm_m2": 17.2, "resistivity_times_mean_free_path_along_worst_axis_1e-16_ohm_m2": 23.8}, "structure": {"cell": {"a": 4.758, "b": 5.87, "c": 7.56}, "sites": [["La", "2a", 0, 0.115, 0], ["La", "2b", 0.5, 0.402, 0.3748], ["Pt", "2a", 0, 0.4056, 0.6417], ["Au", "2b", 0.5, 0.0936, 0.7259]], "relaxed_in": "r²SCAN", "starting_structure": "a guess, made by putting other elements into another crystal's structure, and relaxing or resizing it with learned potentials"}, "ground_state": {"method": "r²SCAN", "program": "dft", "energy_above_hull_meV_per_atom": 11, "magnetic_order": "none"}, "notes_on_the_results": {"notes": ["The plasma frequency is 3.36 eV along b, 3.23 along c and 2.78 along a, with a root mean square of 3.13. On their own k-mesh, these sums have 0.81 states per eV and atom at the Fermi level.", "The resistivity times λ is 17.2 × 10⁻¹⁶ Ω m² along b, 18.7 along c and 23.8 along a, with a harmonic mean of 19.5.", "The remaining notes are on the crystal's structure and ground state.", "The crystal lies 11 meV per atom above another structure of this formula, one from our own calculations in space group Pmma."]}, "run_times": {"this_property": ["r²SCAN single point with band energies (8 atoms, 224 k-points, bands at 75 k-points): 67 s on 4 vCPUs (Intel Xeon).", "r²SCAN single point with band energies, 4 runs (8 atoms, 224 k-points): from 15 s (bands at 446 k-points) to 29 s (bands at 320 k-points) on 16 vCPUs, summing to 88 s.", "BoltzTraP2, band interpolation and Boltzmann transport, 3 runs (8 atoms, 6 bands): from 3 s (75 irreducible k-points) to 5 s (446 irreducible k-points) on 4 vCPUs (AMD EPYC), summing to 13 s.", "Together these used 29 vCPU-minutes."]}}